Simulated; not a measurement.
{"series": "Single impacts of Ar at 50 eV on monoclinic HfO₂(-111), along the normal, aimed at a point 0.1 Å from the highest atom of the first element in the host's formula", "what_changes": "the surface's ending or coverage, and with it the atoms at the aim", "about": "These values are gathered from the members' own records, and the series may have further members that aren't given here. A pair of members is compared in the methods that have both. The methods disagree on it if two put it in opposite orders, each by more than any stated margin, and it's otherwise too close to tell if one is within that margin. Signs are counted likewise. A percentage is null where the mean size is within the margin. Agreement between methods doesn't show that they're right.", "quantities": [{"quantity": "the share of its energy that the projectile takes away, in %", "methods_and_checks": ["Each value is from one trajectory of a neutral atom into a slab at rest, by Born–Oppenheimer dynamics in VASP in the functional that is named. It hasn't been checked against measurements. The periodic cells are small, which can change what leaves and the damage. Such cells were tested against much larger ones with Ar, on a learned potential. Where either cell lost an atom off its top, both lost as many in about 70%. The counts of broken bonds differed by 28% of their mean. Bonds are judged by distance."], "members": [{"member": "bare monoclinic HfO₂(-111)", "note": "In r²SCAN: The Ar is reflected, and keeps 21.73 eV (43.5% of its energy). Nothing else leaves within 508 fs. No bond is left broken or new. Its own record lists a doubt.", "r²SCAN": 43.5}, {"member": "chlorinated monoclinic HfO₂(-111), with 2.3 terminal Cl and 6.9 bridging Cl per nm²", "note": "In r²SCAN: The Ar is reflected, and keeps 20.12 eV (40.2% of its energy). Nothing else leaves within 473 fs. No bond is left broken or new.", "r²SCAN": 40.2}, {"member": "fluorinated monoclinic HfO₂(-111), with 18.3 F per nm²", "note": "In r²SCAN: The Ar is reflected, and keeps 8.30 eV (16.6% of its energy). Knocked off the top: F. Once relaxed, atoms of the slab that have moved by over 1 Å: 1 O and 6 F (the deepest began 1.7 Å beneath the host's top), of which 1 took a like atom's place. The furthest move is 2.60 Å. Bonds between its remaining atoms that are broken: 5 Hf–F and 2 Hf–O. New ones: 5 Hf–F and 1 Hf–O (2.11 to 2.55 Å). Its own record lists a doubt.", "r²SCAN": 16.6}, {"member": "hydroxylated monoclinic HfO₂(-111), with 2.3 terminal OH and 2.3 bridging OH per nm²", "note": "In r²SCAN: The Ar is reflected, and keeps 21.24 eV (42.5% of its energy). Nothing else leaves within 476 fs. No bond is left broken or new. Its own record lists a doubt.", "r²SCAN": 42.5}, {"member": "hydroxylated monoclinic HfO₂(-111), with 2.3 terminal OH, 2.3 bridging OH and 2.3 H₂O per nm²", "note": "In r²SCAN: The Ar is reflected, and keeps 21.24 eV (42.5% of its energy). Nothing else leaves within 420 fs. Once relaxed, atoms of the slab that have moved by over 1 Å: 1 H (it began 0.1 Å above the host's top). The furthest move is 2.06 Å. Bonds between its remaining atoms that are broken: none. New ones: none. That is only a rearrangement, within 0.2 eV of the untouched slab's energy. Its own record lists a doubt.", "r²SCAN": 42.5}, {"member": "fluorinated monoclinic HfO₂(-111), with 18.3 F per nm², after 2.3 exchanges per nm² of O for 2 F", "note": "In r²SCAN: The Ar is reflected, and keeps 17.69 eV (35.4% of its energy). Knocked off the top: F. Once relaxed, atoms of the slab that have moved by over 1 Å: 2 O and 9 F (the deepest began 4.1 Å beneath the host's top), of which 4 took a like atom's place. The furthest move is 4.10 Å. Bonds between its remaining atoms that are broken: 7 Hf–F and 3 Hf–O. New ones: 5 Hf–F and 3 Hf–O (2.00 to 2.27 Å).", "r²SCAN": 35.4}, {"member": "hydroxylated monoclinic HfO₂(-111), with 2.3 terminal OH and 2.3 bridging OH per nm², after 3.1 exchanges per nm² of OH for Cl", "note": "In r²SCAN: The Ar is reflected, and keeps 21.74 eV (43.5% of its energy). Nothing else leaves within 421 fs. Once relaxed, atoms of the slab that have moved by over 1 Å: 1 Cl and 1 H (the deepest began 0.8 Å above the host's top). The furthest move is 1.64 Å. Bonds between its remaining atoms that are broken: 2 Hf–Cl. New ones: none. That is only a rearrangement, within 0.2 eV of the untouched slab's energy. Its own record lists a doubt.", "r²SCAN": 43.5}, {"member": "fluorinated monoclinic HfO₂(-111), with 18.3 F per nm², after 4.6 exchanges per nm² of O for 2 F", "note": "In r²SCAN: The Ar is reflected, and keeps 17.53 eV (35.1% of its energy). Nothing else leaves within 324 fs. Once relaxed, atoms of the slab that have moved by over 1 Å: 2 Hf and 12 F (the deepest began 3.5 Å beneath the host's top), of which 1 took a like atom's place. The furthest move is 4.31 Å. Bonds between its remaining atoms that are broken: 6 Hf–F. New ones: 10 Hf–F and 1 Hf–O (2.08 to 2.63 Å). Its own record lists a doubt.", "r²SCAN": 35.1}, {"member": "hydroxylated monoclinic HfO₂(-111), with 2.3 terminal OH and 2.3 bridging OH per nm², after 4.6 exchanges per nm² of OH for F", "note": "In r²SCAN: The Ar is reflected, and keeps 21.66 eV (43.3% of its energy). Nothing else leaves within 429 fs. Once relaxed, atoms of the slab that have moved by over 1 Å: 2 F (the deepest began 0.8 Å above the host's top). The furthest move is 1.04 Å. Bonds between its remaining atoms that are broken: 2 Hf–F. New ones: none. That is only a rearrangement, within 0.2 eV of the untouched slab's energy. Its own record lists a doubt.", "r²SCAN": 43.3}, {"member": "fluorinated monoclinic HfO₂(-111), with 18.3 F per nm², after adding 6.1 HF per nm²", "note": "In r²SCAN: The Ar is reflected, and keeps 11.17 eV (22.3% of its energy). Knocked off the top: HF and HF. Once relaxed, atoms of the slab that have moved by over 1 Å: 1 Hf, 6 F and 2 H (the deepest began 2.5 Å beneath the host's top), of which 2 took a like atom's place. The furthest move is 4.35 Å. Bonds between its remaining atoms that are broken: 4 Hf–F and 1 F–H. New ones: 4 Hf–F and 1 F–H (0.94 to 2.54 Å). Its own record lists a doubt.", "r²SCAN": 22.3}, {"member": "bare monoclinic HfO₂(-111), after adding 10.7 HCl per nm²", "note": "It's left out, since recoils collided across the periodic cell's side. Its own record lists a doubt."}, {"member": "bare monoclinic HfO₂(-111), after adding 10.7 HF per nm²", "note": "In r²SCAN: The Ar is reflected, and keeps 13.34 eV (26.7% of its energy). Knocked off the top: H₂O (from the loose H₃O). Knocked clear, but too slow to get away: HF. Once relaxed, atoms of the slab that have moved by over 1 Å: 5 F and 3 H (the deepest began 3.3 Å beneath the host's top), of which 1 took a like atom's place (1 with no change of bonds, as when a group turns). The furthest move is 8.77 Å. Bonds between its remaining atoms that are broken: 4 Hf–F and 1 O–H. New ones: 2 Hf–F, 1 Hf–O and 1 F–H (0.99 to 2.44 Å). Still in the cell, but no longer within a bond's length of the slab: HF. Its own record lists a doubt.", "r²SCAN": 26.7}]}, {"quantity": "the projectile's greatest depth beneath the top layer of Hf atoms, in Å", "methods_and_checks": ["Each value is from one trajectory of a neutral atom into a slab at rest, by Born–Oppenheimer dynamics in VASP in the functional that is named. It hasn't been checked against measurements. That layer's height is the one above which the slab at rest has about one such atom per 30 Å²."], "members": [{"member": "bare monoclinic HfO₂(-111)", "note": "Its highest Hf, which is bonded to 6 O, lies 0.3 Å above that layer, and its highest atom of any kind 1.2 Å. Its own record lists a doubt.", "r²SCAN": -1.58}, {"member": "chlorinated monoclinic HfO₂(-111), with 2.3 terminal Cl and 6.9 bridging Cl per nm²", "note": "Its highest Hf, which is bonded to 3 Cl and 4 O, lies 0.1 Å above that layer, and its highest atom of any kind 2.3 Å.", "r²SCAN": -1.46}, {"member": "fluorinated monoclinic HfO₂(-111), with 18.3 F per nm²", "note": "Its highest Hf, which is bonded to 3 O and 5 F, lies 0.3 Å above that layer, and its highest atom of any kind 2.1 Å. Its own record lists a doubt.", "r²SCAN": -1.84}, {"member": "hydroxylated monoclinic HfO₂(-111), with 2.3 terminal OH and 2.3 bridging OH per nm²", "note": "Its highest Hf, which is bonded to 6 O, lies 0.2 Å above that layer, and its highest atom of any kind 2.5 Å. Its own record lists a doubt.", "r²SCAN": -1.52}, {"member": "hydroxylated monoclinic HfO₂(-111), with 2.3 terminal OH, 2.3 bridging OH and 2.3 H₂O per nm²", "note": "Its highest Hf, which is bonded to 6 O, lies 0.1 Å above that layer, and its highest atom of any kind 2.4 Å. Its own record lists a doubt.", "r²SCAN": -1.4}, {"member": "fluorinated monoclinic HfO₂(-111), with 18.3 F per nm², after 2.3 exchanges per nm² of O for 2 F", "note": "Its highest Hf, which is bonded to 7 F, lies 3.0 Å above that layer, and its highest atom of any kind 4.5 Å.", "r²SCAN": -4.35}, {"member": "hydroxylated monoclinic HfO₂(-111), with 2.3 terminal OH and 2.3 bridging OH per nm², after 3.1 exchanges per nm² of OH for Cl", "note": "Its highest Hf, which is bonded to 1 Cl and 6 O, lies 0.4 Å above that layer, and its highest atom of any kind 2.2 Å. Its own record lists a doubt.", "r²SCAN": -1.69}, {"member": "fluorinated monoclinic HfO₂(-111), with 18.3 F per nm², after 4.6 exchanges per nm² of O for 2 F", "note": "Its highest Hf, which is bonded to 6 F, lies 2.9 Å above that layer, and its highest atom of any kind 4.2 Å. Its own record lists a doubt.", "r²SCAN": -4.29}, {"member": "hydroxylated monoclinic HfO₂(-111), with 2.3 terminal OH and 2.3 bridging OH per nm², after 4.6 exchanges per nm² of OH for F", "note": "Its highest Hf, which is bonded to 5 O and 2 F, lies 0.3 Å above that layer, and its highest atom of any kind 1.5 Å. Its own record lists a doubt.", "r²SCAN": -1.64}, {"member": "fluorinated monoclinic HfO₂(-111), with 18.3 F per nm², after adding 6.1 HF per nm²", "note": "Its highest Hf, which is bonded to 7 F, lies 3.4 Å above that layer, and its highest atom of any kind 4.9 Å. Its own record lists a doubt.", "r²SCAN": -4.78}, {"member": "bare monoclinic HfO₂(-111), after adding 10.7 HCl per nm²", "note": "Its highest Hf, which is bonded to 6 Cl, lies 5.0 Å above that layer, and its highest atom of any kind 7.0 Å. Its own record lists a doubt.", "r²SCAN": -6.29}, {"member": "bare monoclinic HfO₂(-111), after adding 10.7 HF per nm²", "note": "Its highest Hf, which is bonded to 6 F, lies 3.5 Å above that layer, and its highest atom of any kind 5.0 Å. Its own record lists a doubt.", "r²SCAN": -4.88}]}, {"quantity": "the greatest kinetic energy of any of the slab's atoms, in eV", "methods_and_checks": ["Each value is from one trajectory of a neutral atom into a slab at rest, by Born–Oppenheimer dynamics in VASP in the functional that is named. It hasn't been checked against measurements."], "members": [{"member": "bare monoclinic HfO₂(-111)", "note": "Its own record lists a doubt.", "r²SCAN": 24.76}, {"member": "chlorinated monoclinic HfO₂(-111), with 2.3 terminal Cl and 6.9 bridging Cl per nm²", "r²SCAN": 21.4}, {"member": "fluorinated monoclinic HfO₂(-111), with 18.3 F per nm²", "note": "Its own record lists a doubt.", "r²SCAN": 26.96}, {"member": "hydroxylated monoclinic HfO₂(-111), with 2.3 terminal OH and 2.3 bridging OH per nm²", "note": "Its own record lists a doubt.", "r²SCAN": 24.97}, {"member": "hydroxylated monoclinic HfO₂(-111), with 2.3 terminal OH, 2.3 bridging OH and 2.3 H₂O per nm²", "note": "Its own record lists a doubt.", "r²SCAN": 24.59}, {"member": "fluorinated monoclinic HfO₂(-111), with 18.3 F per nm², after 2.3 exchanges per nm² of O for 2 F", "r²SCAN": 11.7}, {"member": "hydroxylated monoclinic HfO₂(-111), with 2.3 terminal OH and 2.3 bridging OH per nm², after 3.1 exchanges per nm² of OH for Cl", "note": "Its own record lists a doubt.", "r²SCAN": 24.33}, {"member": "fluorinated monoclinic HfO₂(-111), with 18.3 F per nm², after 4.6 exchanges per nm² of O for 2 F", "note": "Its own record lists a doubt.", "r²SCAN": 17.19}, {"member": "hydroxylated monoclinic HfO₂(-111), with 2.3 terminal OH and 2.3 bridging OH per nm², after 4.6 exchanges per nm² of OH for F", "note": "Its own record lists a doubt.", "r²SCAN": 25.55}, {"member": "fluorinated monoclinic HfO₂(-111), with 18.3 F per nm², after adding 6.1 HF per nm²", "note": "Its own record lists a doubt.", "r²SCAN": 14.14}, {"member": "bare monoclinic HfO₂(-111), after adding 10.7 HCl per nm²", "note": "Its own record lists a doubt.", "r²SCAN": 19.38}, {"member": "bare monoclinic HfO₂(-111), after adding 10.7 HF per nm²", "note": "Its own record lists a doubt.", "r²SCAN": 13.92}]}, {"quantity": "the potential energy at the step with the greatest force on the projectile, in eV", "methods_and_checks": ["Single points in VASP on structures from one r²SCAN trajectory for each member, counted from the slab at rest and the projectile far away. All the methods share those structures, and what an impact leaves is partly chance, so their agreement doesn't make a jump between members a trend. No such energy has been checked against a measurement."], "members": [{"member": "bare monoclinic HfO₂(-111)", "note": "Its own record lists a doubt.", "r²SCAN": 41.36, "r²SCAN+rVV10": 41.19, "PBEsol": 40.24, "RPBE": 42.17}, {"member": "chlorinated monoclinic HfO₂(-111), with 2.3 terminal Cl and 6.9 bridging Cl per nm²", "r²SCAN": 39.32, "r²SCAN+rVV10": 39.11, "PBEsol": 37.94, "RPBE": 40.14}, {"member": "fluorinated monoclinic HfO₂(-111), with 18.3 F per nm²", "note": "Its own record lists a doubt.", "r²SCAN": 16.76, "r²SCAN+rVV10": 16.62, "PBEsol": 16.0, "RPBE": 17.16}, {"member": "hydroxylated monoclinic HfO₂(-111), with 2.3 terminal OH and 2.3 bridging OH per nm²", "note": "Its own record lists a doubt.", "r²SCAN": 40.7, "r²SCAN+rVV10": 40.51, "PBEsol": 39.58, "RPBE": 41.57}, {"member": "hydroxylated monoclinic HfO₂(-111), with 2.3 terminal OH, 2.3 bridging OH and 2.3 H₂O per nm²", "note": "Its own record lists a doubt.", "r²SCAN": 40.55, "r²SCAN+rVV10": 40.35, "PBEsol": 39.43, "RPBE": 41.41}, {"member": "fluorinated monoclinic HfO₂(-111), with 18.3 F per nm², after 2.3 exchanges per nm² of O for 2 F", "r²SCAN": 25.97, "r²SCAN+rVV10": 25.83, "PBEsol": 25.01, "RPBE": 26.56}, {"member": "hydroxylated monoclinic HfO₂(-111), with 2.3 terminal OH and 2.3 bridging OH per nm², after 3.1 exchanges per nm² of OH for Cl", "note": "Its own record lists a doubt.", "r²SCAN": 40.55, "r²SCAN+rVV10": 40.36, "PBEsol": 39.4, "RPBE": 41.43}, {"member": "fluorinated monoclinic HfO₂(-111), with 18.3 F per nm², after 4.6 exchanges per nm² of O for 2 F", "note": "Its own record lists a doubt.", "r²SCAN": 34.0, "r²SCAN+rVV10": 33.87, "PBEsol": 32.93, "RPBE": 34.59, "HSE06": 33.82}, {"member": "hydroxylated monoclinic HfO₂(-111), with 2.3 terminal OH and 2.3 bridging OH per nm², after 4.6 exchanges per nm² of OH for F", "note": "Its own record lists a doubt.", "r²SCAN": 41.54, "r²SCAN+rVV10": 41.35, "PBEsol": 40.45, "RPBE": 42.43}, {"member": "fluorinated monoclinic HfO₂(-111), with 18.3 F per nm², after adding 6.1 HF per nm²", "note": "Its own record lists a doubt.", "r²SCAN": 25.54, "r²SCAN+rVV10": 25.39, "PBEsol": 24.58, "RPBE": 26.25}, {"member": "bare monoclinic HfO₂(-111), after adding 10.7 HCl per nm²", "note": "Its own record lists a doubt.", "r²SCAN": 20.68, "r²SCAN+rVV10": 20.54, "PBEsol": 19.56, "RPBE": 21.06}, {"member": "bare monoclinic HfO₂(-111), after adding 10.7 HF per nm²", "note": "Its own record lists a doubt.", "r²SCAN": 26.42, "r²SCAN+rVV10": 26.28, "PBEsol": 25.48, "RPBE": 27.01}], "agreement": {"margin": 0.2, "all methods": {"on_each_member's_sign": {"agree": 12, "disagree": 0}, "on_each_pair's_order": {"agree": 62, "disagree": 0, "too_close_to_tell": 4}}, "r²SCAN+rVV10 against r²SCAN": {"on_each_member's_sign": {"agree": 12, "disagree": 0}, "on_each_pair's_order": {"agree": 62, "disagree": 0, "too_close_to_tell": 4}, "mean_difference": -0.166, "mean_absolute_difference_as_percent_of_the_mean_size": 0.5, "mean_absolute_difference_in_changes_between_members_as_percent_of_their_mean_size": 0.3}, "PBEsol against r²SCAN": {"on_each_member's_sign": {"agree": 12, "disagree": 0}, "on_each_pair's_order": {"agree": 62, "disagree": 0, "too_close_to_tell": 4}, "mean_difference": -1.07, "mean_absolute_difference_as_percent_of_the_mean_size": 3.3, "mean_absolute_difference_in_changes_between_members_as_percent_of_their_mean_size": 1.6}, "RPBE against r²SCAN": {"on_each_member's_sign": {"agree": 12, "disagree": 0}, "on_each_pair's_order": {"agree": 62, "disagree": 0, "too_close_to_tell": 4}, "mean_difference": 0.699, "mean_absolute_difference_as_percent_of_the_mean_size": 2.1, "mean_absolute_difference_in_changes_between_members_as_percent_of_their_mean_size": 2.0}}}, {"quantity": "the lasting energy of the relaxed slab and of all that left it, in eV", "methods_and_checks": ["Single points in VASP on structures from one r²SCAN trajectory for each member, counted from the slab at rest and the projectile far away. All the methods share those structures, and what an impact leaves is partly chance, so their agreement doesn't make a jump between members a trend. No such energy has been checked against a measurement. The periodic cells are small, which can change what leaves and the damage. Such cells were tested against much larger ones with Ar, on a learned potential. Where either cell lost an atom off its top, both lost as many in about 70%. The counts of broken bonds differed by 28% of their mean. Bonds are judged by distance."], "members": [{"member": "bare monoclinic HfO₂(-111)", "note": "No bond is left broken or new. Its own record lists a doubt."}, {"member": "chlorinated monoclinic HfO₂(-111), with 2.3 terminal Cl and 6.9 bridging Cl per nm²", "note": "No bond is left broken or new."}, {"member": "fluorinated monoclinic HfO₂(-111), with 18.3 F per nm²", "note": "Its own record lists a doubt.", "r²SCAN": 7.93, "r²SCAN+rVV10": 8.05, "PBEsol": 8.02, "RPBE": 7.28}, {"member": "hydroxylated monoclinic HfO₂(-111), with 2.3 terminal OH and 2.3 bridging OH per nm²", "note": "No bond is left broken or new. Its own record lists a doubt."}, {"member": "hydroxylated monoclinic HfO₂(-111), with 2.3 terminal OH, 2.3 bridging OH and 2.3 H₂O per nm²", "note": "Its own record lists a doubt.", "r²SCAN": 0.09, "r²SCAN+rVV10": 0.09, "PBEsol": 0.08, "RPBE": 0.05}, {"member": "fluorinated monoclinic HfO₂(-111), with 18.3 F per nm², after 2.3 exchanges per nm² of O for 2 F", "r²SCAN": 8.52, "r²SCAN+rVV10": 8.56, "PBEsol": 8.66, "RPBE": 7.96}, {"member": "hydroxylated monoclinic HfO₂(-111), with 2.3 terminal OH and 2.3 bridging OH per nm², after 3.1 exchanges per nm² of OH for Cl", "note": "Its own record lists a doubt.", "r²SCAN": 0.12, "r²SCAN+rVV10": 0.14, "PBEsol": 0.13, "RPBE": 0.12}, {"member": "fluorinated monoclinic HfO₂(-111), with 18.3 F per nm², after 4.6 exchanges per nm² of O for 2 F", "note": "Its own record lists a doubt.", "r²SCAN": 3.4, "r²SCAN+rVV10": 3.19, "PBEsol": 3.21, "RPBE": 4.31}, {"member": "hydroxylated monoclinic HfO₂(-111), with 2.3 terminal OH and 2.3 bridging OH per nm², after 4.6 exchanges per nm² of OH for F", "note": "Its own record lists a doubt.", "r²SCAN": 0.01, "r²SCAN+rVV10": 0.05, "PBEsol": 0.0, "RPBE": -0.07}, {"member": "fluorinated monoclinic HfO₂(-111), with 18.3 F per nm², after adding 6.1 HF per nm²", "note": "Its own record lists a doubt."}, {"member": "bare monoclinic HfO₂(-111), after adding 10.7 HCl per nm²", "note": "It's left out, since recoils collided across the periodic cell's side. Its own record lists a doubt."}, {"member": "bare monoclinic HfO₂(-111), after adding 10.7 HF per nm²", "note": "It's left out, since something that couldn't get away along the normal was taken out. Its own record lists a doubt."}]}]}